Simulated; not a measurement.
{"formula": "Hf5Ti5Si6", "space_group": "Amm2", "property": "Bader charges", "method": {"name": "r²SCAN, with Bader's analysis of the density", "program": "our DFT code", "known_error": "In our tests on over 100 crystals, our DFT code's and VASP's mean charges of an element differed by 0.01 e in the median, and by about 0.3 e at most, in perchlorates, where our DFT code's match a calculation with all the electrons."}, "notes": ["Sites are numbered by element in the order of the structure's list, and are given only where an element's atoms differ by 0.05 e or more.", "A Bader charge is not an oxidation state: in a salt it's usually smaller, and in an alloy it also counts how the atoms share the space.", "Our own script averages the atoms' charges, and gives any maximum of the density on a bond between two like atoms of a non-metal or metalloid to those atoms.", "Electrons between the atoms, as in an electride, count as an atom's unless the density has a maximum there.", "The values leave out spin–orbit coupling."], "values": {"mean_charges_e": {"Hf": 1.15, "Ti": 1.14, "Si": -1.91}, "charges_of_unlike_sites_e": {"Hf1": 1.11, "Hf2": 1.15, "Hf3": 1.17, "Ti1": 1.21, "Ti2": 1.12}, "mean_basin_volumes_Å3": {"Hf": 16.3, "Ti": 10.9, "Si": 21.8}}, "structure": {"cell": {"a": 5.239, "b": 13.206, "c": 7.716}, "sites": [["Hf", "2a", 0, 0, 0], ["Hf", "4d", 0, 0.1233, 0.378], ["Hf", "4e", 0.5, 0.1245, 0.1291], ["Ti", "2b", 0.5, 0, 0.5138], ["Ti", "8f", 0.2502, 0.1672, 0.7542], ["Si", "2a", 0, 0, 0.6509], ["Si", "2b", 0.5, 0, 0.8532], ["Si", "4d", 0, 0.1992, 0.055], ["Si", "4e", 0.5, 0.1953, 0.4541]], "relaxed_in": "r²SCAN", "starting_structure": "a guess, made by putting other elements into another crystal's structure, and relaxing or resizing it with learned potentials"}, "ground_state": {"method": "r²SCAN", "program": "our DFT code", "energy_above_hull_meV_per_atom": 3, "magnetic_order": "none"}, "run_times": {"this_property": ["Our DFT code, r²SCAN single point with Bader charges (16 atoms, 320 k-points): 21 s on 16 vCPUs (AMD EPYC)."]}}